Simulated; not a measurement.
{"series": "Wet etching by HF₂⁻, with 3 further water molecules: Ge(GeH₃)–GeH₃, with H or OH on the centre", "what_changes": "the number of OH groups on the centre", "about": "These values are gathered from the members' own records, and the series may have further members that aren't given here. A pair of members is compared in the methods that have both. The methods disagree on it if two put it in opposite orders, each by more than any stated margin, and it's otherwise too close to tell if one is within that margin. Signs are counted likewise. A percentage is null where the mean size is within the margin. Agreement between methods doesn't show that they're right.", "quantities": [{"quantity": "the free-energy barrier at 25 °C, in kJ/mol, as the largest rise from the separate reactants, their complex or an intermediate", "methods_and_checks": ["Each cluster is a free molecule, whose name gives the bond that breaks after a dash, or as atoms 1 and 2 of its SMILES, and one step's rate isn't a film's etch rate. The functionals' values are def2-TZVPD single points by PySCF 2.15.1, in SMD water unless another continuum is named, on B3LYP-D4's structures, which a learned potential proposed, and with B3LYP-D4's vibrations. Any CCSD(T) is Psi4 1.11's DLPNO, with MP2's correction to the basis limit and ωB97M-V's solvation. The separate reactants are the cluster alone, and the etchant with its waters, each at 1 mol/L but for water, which is pure. Every method's barrier is along the path whose top is the lowest found by ωB97M-V, though it may start from a minimum beside that path, and every method's highest free energy is on that same path, which needn't be the lowest by the other methods. These calculations missed their check against measurements. ωB97M-V's barriers are 13 kJ/mol (17%) off on average for molecules in water, and order 49 of 53 clearly different pairs rightly, but its differences are about as far off as the measured ones are large. Against films' etch rates it's 27 kJ/mol (30%) off for Si, Ge and their compounds, and 44 (54%) too low for metals' oxides. It orders only 24 of 35 clear pairs of films rightly, and wrongly makes nitride faster than silica in dilute HF, and Ge slower than Si in H₂O₂."], "members": [{"member": "GeH₂(GeH₃)–GeH₃", "note": "Direct. Its record lists a doubt.", "ωB97M-V": 155.6, "PBE0-D3(BJ)": 158.7, "r²SCAN-D4": 151.8, "LC-ωPBE-D3(BJ)": 172.6, "CCSD(T)": 170.3, "ωB97M-V in C-PCM": 160.4}, {"member": "GeH(GeH₃)(OH)–GeH₃", "note": "Direct.", "ωB97M-V": 134.4, "PBE0-D3(BJ)": 131.1, "r²SCAN-D4": 118.2, "LC-ωPBE-D3(BJ)": 146.6, "ωB97M-V in C-PCM": 125.4}, {"member": "Ge(GeH₃)(OH)₂–GeH₃", "note": "Associative.", "ωB97M-V": 120.8, "PBE0-D3(BJ)": 118.8, "r²SCAN-D4": 108.7, "LC-ωPBE-D3(BJ)": 142.9, "ωB97M-V in C-PCM": 112.6}], "agreement": {"margin": 4.0, "all methods": {"on_each_member's_sign": {"agree": 3, "disagree": 0}, "on_each_pair's_order": {"agree": 2, "disagree": 0, "too_close_to_tell": 1}}, "PBE0-D3(BJ) against ωB97M-V": {"on_each_member's_sign": {"agree": 3, "disagree": 0}, "on_each_pair's_order": {"agree": 3, "disagree": 0}, "mean_difference": -0.733, "mean_absolute_difference_as_percent_of_the_mean_size": 2.0, "mean_absolute_difference_in_changes_between_members_as_percent_of_their_mean_size": 18.4}, "r²SCAN-D4 against ωB97M-V": {"on_each_member's_sign": {"agree": 3, "disagree": 0}, "on_each_pair's_order": {"agree": 3, "disagree": 0}, "mean_difference": -10.7, "mean_absolute_difference_as_percent_of_the_mean_size": 7.8, "mean_absolute_difference_in_changes_between_members_as_percent_of_their_mean_size": 35.6}, "LC-ωPBE-D3(BJ) against ωB97M-V": {"on_each_member's_sign": {"agree": 3, "disagree": 0}, "on_each_pair's_order": {"agree": 2, "disagree": 0, "too_close_to_tell": 1}, "mean_difference": 17.1, "mean_absolute_difference_as_percent_of_the_mean_size": 12.5, "mean_absolute_difference_in_changes_between_members_as_percent_of_their_mean_size": 28.4}, "ωB97M-V in C-PCM against ωB97M-V": {"on_each_member's_sign": {"agree": 3, "disagree": 0}, "on_each_pair's_order": {"agree": 3, "disagree": 0}, "mean_difference": -4.13, "mean_absolute_difference_as_percent_of_the_mean_size": 5.4, "mean_absolute_difference_in_changes_between_members_as_percent_of_their_mean_size": 39.7}}}, {"quantity": "the path's highest free energy above the separate reactants at 25 °C, in kJ/mol", "methods_and_checks": ["Each cluster is a free molecule, whose name gives the bond that breaks after a dash, or as atoms 1 and 2 of its SMILES, and one step's rate isn't a film's etch rate. The functionals' values are def2-TZVPD single points by PySCF 2.15.1, in SMD water unless another continuum is named, on B3LYP-D4's structures, which a learned potential proposed, and with B3LYP-D4's vibrations. Any CCSD(T) is Psi4 1.11's DLPNO, with MP2's correction to the basis limit and ωB97M-V's solvation. The separate reactants are the cluster alone, and the etchant with its waters, each at 1 mol/L but for water, which is pure. Every method's barrier is along the path whose top is the lowest found by ωB97M-V, though it may start from a minimum beside that path, and every method's highest free energy is on that same path, which needn't be the lowest by the other methods. These calculations missed their check against measurements. ωB97M-V's barriers are 13 kJ/mol (17%) off on average for molecules in water, and order 49 of 53 clearly different pairs rightly, but its differences are about as far off as the measured ones are large. Against films' etch rates it's 27 kJ/mol (30%) off for Si, Ge and their compounds, and 44 (54%) too low for metals' oxides. It orders only 24 of 35 clear pairs of films rightly, and wrongly makes nitride faster than silica in dilute HF, and Ge slower than Si in H₂O₂."], "members": [{"member": "GeH₂(GeH₃)–GeH₃", "ωB97M-V": 155.6, "PBE0-D3(BJ)": 158.7, "r²SCAN-D4": 151.8, "LC-ωPBE-D3(BJ)": 172.6, "CCSD(T)": 170.3, "ωB97M-V in C-PCM": 160.4}, {"member": "GeH(GeH₃)(OH)–GeH₃", "ωB97M-V": 134.4, "PBE0-D3(BJ)": 131.1, "r²SCAN-D4": 118.2, "LC-ωPBE-D3(BJ)": 146.6, "ωB97M-V in C-PCM": 125.4}, {"member": "Ge(GeH₃)(OH)₂–GeH₃", "ωB97M-V": 120.8, "PBE0-D3(BJ)": 118.8, "r²SCAN-D4": 108.7, "LC-ωPBE-D3(BJ)": 142.9, "ωB97M-V in C-PCM": 112.6}], "agreement": {"margin": 4.0, "all methods": {"on_each_member's_sign": {"agree": 3, "disagree": 0}, "on_each_pair's_order": {"agree": 2, "disagree": 0, "too_close_to_tell": 1}}, "PBE0-D3(BJ) against ωB97M-V": {"on_each_member's_sign": {"agree": 3, "disagree": 0}, "on_each_pair's_order": {"agree": 3, "disagree": 0}, "mean_difference": -0.733, "mean_absolute_difference_as_percent_of_the_mean_size": 2.0, "mean_absolute_difference_in_changes_between_members_as_percent_of_their_mean_size": 18.4}, "r²SCAN-D4 against ωB97M-V": {"on_each_member's_sign": {"agree": 3, "disagree": 0}, "on_each_pair's_order": {"agree": 3, "disagree": 0}, "mean_difference": -10.7, "mean_absolute_difference_as_percent_of_the_mean_size": 7.8, "mean_absolute_difference_in_changes_between_members_as_percent_of_their_mean_size": 35.6}, "LC-ωPBE-D3(BJ) against ωB97M-V": {"on_each_member's_sign": {"agree": 3, "disagree": 0}, "on_each_pair's_order": {"agree": 2, "disagree": 0, "too_close_to_tell": 1}, "mean_difference": 17.1, "mean_absolute_difference_as_percent_of_the_mean_size": 12.5, "mean_absolute_difference_in_changes_between_members_as_percent_of_their_mean_size": 28.4}, "ωB97M-V in C-PCM against ωB97M-V": {"on_each_member's_sign": {"agree": 3, "disagree": 0}, "on_each_pair's_order": {"agree": 3, "disagree": 0}, "mean_difference": -4.13, "mean_absolute_difference_as_percent_of_the_mean_size": 5.4, "mean_absolute_difference_in_changes_between_members_as_percent_of_their_mean_size": 39.7}}}]}